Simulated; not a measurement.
{"formula": "Zr6NiC4", "space_group": "Cmcm", "property": "orbital make-up of the electronic states", "method": {"name": "r²SCAN, with Löwdin's projections of the states", "program": "our DFT code", "known_error": "In our tests on 61 crystals, our DFT code and VASP agreed within 0.05 eV on a centre and 1 point on a share nine times in ten, but another choice of orbitals often changes a share by 10 to 60% of itself, and typically moves a centre by 0.1 eV, or by 0.3 for an early metal's d and 0.7 for a metal's p."}, "notes": ["Our DFT code projects the states on free atoms' orbitals, made orthogonal by Löwdin's method, and our own script averages over energy, so counts and shares are approximate.", "A shell's centre is the mean energy of the middle 80% of its filled states, over all its element's atoms, and its marks are the means around their 10% and 90% points. Its count includes its share of the bonds, so a formally empty shell has one too.", "Energies are from the Fermi level, and states are counted down to −12 eV, or −17 for Zr 4d and C 2p. A shell may have gaps between its marks, so its centre is a mean and needn't be a level. Weight in a distant band can pull a mark far out, and the centre too.", "Densities of states are of both spins, and are converged to about 5%, except beside narrow peaks and in dips. Those at the Fermi level are averaged over about 0.1 eV, so beside a steep edge they take in its tail.", "The rest of the states lies in shells that aren't named, such as most elements' outer s, or in no orbital, as between the atoms. Most metals' empty p shells aren't projected on, so their neighbours' counts and shares take in part of that weight."], "structure": {"cell": {"a": 3.348, "b": 11.097, "c": 17.533}, "sites": [["Zr", "4a", 0, 0, 0], ["Zr", "4c", 0, 0.1663, 0.25], ["Zr", "8f", 0, 0.2759, 0.5786], ["Zr", "8f", 0, 0.4579, 0.1542], ["Ni", "4c", 0, 0.8369, 0.25], ["C", "8f", 0, 0.0894, 0.1234], ["C", "8f", 0, 0.3612, 0.0405]], "relaxed_in": "r²SCAN", "starting_structure": "a guess, made by putting other elements into a known structure and scaling its cell"}, "values": {"filled_shells": {"Zr 4d": {"electrons_per_atom": 2.9, "centre_eV": -2.52, "lower_mark_eV": null, "upper_mark_eV": -0.5}, "Ni 3d": {"electrons_per_atom": 8.8, "centre_eV": -2.25, "lower_mark_eV": -2.9, "upper_mark_eV": -1.5}, "C 2p": {"electrons_per_atom": 3.3, "centre_eV": -2.76, "lower_mark_eV": -4.3, "upper_mark_eV": -1.5}}, "states_at_the_fermi_level_per_eV_per_atom": 0.29, "mean_states_per_eV_per_atom_in_ranges_from_the_fermi_level": {"−1.5 to 0 eV": 0.41, "−0.3 to 0 eV": 0.32, "0 to 0.3 eV": 0.31, "0 to 1.5 eV": 0.38}, "shares_at_the_fermi_level_percent": {"Zr 4d": 68, "C 2p": 10, "Ni 3d": 10, "the rest": 12}, "states_at_the_fermi_level_per_eV_per_atom_of_its_element": {"Zr 4d": 0.36, "Ni 3d": 0.32, "C 2p": 0.083}}, "ground_state": {"method": "r²SCAN", "program": "our DFT code", "energy_above_hull_meV_per_atom": 11, "magnetic_order": "none"}, "notes_on_the_results": {"notes": ["Part of Zr 4d lies far down, among the s bands, which pull its lower mark down to −7.2 eV, so that isn't given as a value.", "Within 1.5 eV of the Fermi level the density of states, per eV and atom and averaged over about 0.1 eV, is highest (0.82) at −0.55 eV. It stays above half of that from −0.88 to −0.33 eV. Within 1.5 eV of the Fermi level it is lowest (0.19) at −1.30 eV."]}, "run_times": {"this_property": ["Our DFT code, r²SCAN single point with density of states (22 atoms, 363 k-points, 1,600-point k-mesh for the density of states): 64 s on 16 vCPUs (AMD EPYC)."]}}